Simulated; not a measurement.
{"formula": "Pb(PF6)F", "space_group": "P-1", "property": "Bader charges", "method": {"name": "r²SCAN+rVV10, with Bader's analysis of the density", "program": "our DFT code", "known_error": "In our tests on over 100 crystals, our DFT code's and VASP's mean charges of an element differed by 0.01 e in the median, and by about 0.3 e at most, in perchlorates, where our DFT code's match a calculation with all the electrons."}, "notes": ["Sites are numbered by element in the order of the structure's list, and are given only where an element's atoms differ by 0.05 e or more.", "A Bader charge is not an oxidation state: in a salt it's usually smaller, and in an alloy it also counts how the atoms share the space.", "Our own script averages the atoms' charges, and gives any maximum of the density on a bond between two like atoms of a non-metal or metalloid to those atoms.", "The values leave out spin–orbit coupling.", "The remaining notes are on the crystal's structure and ground state.", "Without spin–orbit coupling, the gap in r²SCAN+rVV10 of a halide of Tl or Pb is typically about 10% too narrow.", "With spin–orbit coupling a gap in r²SCAN+rVV10 is usually too narrow, so it needn't be nearer the real one than the gap without."], "values": {"mean_charges_e": {"Pb": 1.68, "P": 4.0, "F": -0.81}, "charges_of_unlike_sites_e": {"F1": -0.82, "F2": -0.82, "F3": -0.82, "F4": -0.76, "F5": -0.82, "F6": -0.82, "F7": -0.82}, "mean_basin_volumes_Å3": {"Pb": 20.6, "P": 2.1, "F": 12.3}}, "structure": {"cell": {"a": 4.55, "b": 7.054, "c": 7.226, "alpha": 106.16, "beta": 101.89, "gamma": 90.42}, "sites": [["Pb", "2i", 0.1759, 0.3414, 0.2883], ["P", "2i", 0.3528, 0.1889, 0.7877], ["F", "2i", 0.0894, 0.0689, 0.8365], ["F", "2i", 0.1409, 0.1843, 0.5762], ["F", "2i", 0.2151, 0.3955, 0.8883], ["F", "2i", 0.2806, 0.5828, 0.5868], ["F", "2i", 0.3844, 0.6891, 0.2596], ["F", "2i", 0.4375, 0.7994, 0.9989], ["F", "2i", 0.4844, 0.9843, 0.689]], "relaxed_in": "r²SCAN+rVV10", "starting_structure": "a guess, made by putting other elements into another crystal's structure, and relaxing or resizing it with learned potentials"}, "ground_state": {"method": "r²SCAN+rVV10", "program": "our DFT code", "energy_above_hull_meV_per_atom": 0, "magnetic_order": "none"}, "run_times": {"this_property": ["Our DFT code, r²SCAN+rVV10 single point with Bader charges (18 atoms, 200 k-points): 14 s on 16 vCPUs (AMD EPYC)."]}}